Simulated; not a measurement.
{"material": "amorphous Si₄₉Y₂₉Sc₂₂ oxide", "family": "silicate, aluminate and oxynitride glasses", "design": {"Al": 0, "Mg": 0, "Sr": 0, "La": 0, "Y": 29, "Sc": 22, "Ta": 0, "Ti": 0, "nitrogen": 0}, "nominal_atomic_percent": {"Si": 17.85, "Y": 10.56, "Sc": 8.02, "O": 63.57}, "method": "One small cell of this glass, which a learned potential quenched from the melt. r²SCAN in the DFT code relaxed the atoms without spin, in a cell whose volume the potential had set, and HSE06 was run on the result. A gap lies between a cell's highest filled and lowest empty levels at Γ, so tail and defect states count. The formation energy is from the elements' crystals and O₂ and N₂ molecules, with no correction. The quench is many orders of magnitude faster than any real melt's, and the glass has no hydrogen or pores, so a deposited film may be denser or lighter. This composition may crystallise or unmix when it is really melted.", "check_against_measurements": "None of these values has been checked against measurements.", "atoms_in_the_cell": {"O": 49, "Sc": 6, "Si": 14, "Y": 8}, "shows_crystalline_order": false, "formation_energy_ev_per_atom": -3.341, "r2scan_gap_ev": 4.639, "hse06_gap_ev": 5.835, "relaxation": {"converged": true, "steps": 6, "energy_change_ev": -0.088, "largest_force_left_ev_per_angstrom": 0.033}, "structure_from_the_learned_potential": {"cubic_cell_side_angstrom": 10.076, "positions_angstrom": {"O": [[8.215, 3.471, 9.298], [6.29, 4.942, 1.464], [4.059, 3.956, 3.027], [5.593, 2.088, 3.9], [9.592, 6.766, 6.758], [5.143, 1.665, 1.406], [4.966, 4.498, 5.832], [7.176, 7.325, 8.781], [5.728, 9.328, 0.077], [8.674, 0.276, 0.552], [0.563, 4.412, 9.91], [1.078, 0.913, 0.344], [8.858, 1.464, 7.878], [7.194, 3.33, 6.848], [3.51, 2.146, 9.175], [8.055, 8.816, 2.731], [3.069, 1.586, 2.655], [3.454, 6.547, 4.063], [1.236, 5.337, 5.449], [9.91, 4.165, 2.336], [4.623, 7.521, 8.522], [2.073, 2.839, 4.745], [3.019, 9.529, 8.639], [9.08, 5.863, 4.315], [0.544, 8.525, 0.987], [6.448, 9.381, 7.565], [7.876, 1.173, 4.687], [1.263, 1.125, 6.996], [2.494, 7.419, 6.851], [9.345, 9.6, 6.218], [3.852, 9.709, 5.957], [1.8, 0.016, 4.254], [0.309, 1.731, 3.229], [10.004, 9.331, 8.59], [6.323, 6.807, 3.16], [2.023, 7.158, 9.311], [5.332, 3.992, 8.45], [7.191, 8.322, 5.211], [3.728, 4.731, 0.256], [2.819, 4.215, 7.781], [0.722, 7.86, 4.565], [7.726, 3.755, 4.004], [1.417, 6.204, 1.637], [9.694, 3.811, 6.982], [8.799, 5.973, 0.962], [4.958, 1.98, 6.719], [5.712, 9.46, 3.343], [3.209, 8.197, 1.352], [7.685, 1.942, 2.167]], "Sc": [[8.138, 8.164, 7.025], [6.825, 0.156, 1.547], [2.753, 8.278, 4.968], [3.193, 1.053, 7.32], [3.257, 4.729, 4.893], [7.781, 5.417, 2.766]], "Si": [[0.174, 5.247, 1.157], [0.017, 9.772, 0.095], [5.575, 3.473, 6.883], [0.117, 6.545, 5.233], [4.513, 2.442, 2.684], [7.242, 2.271, 3.686], [3.747, 3.781, 9.052], [1.862, 1.546, 3.779], [5.957, 8.451, 8.809], [3.065, 7.946, 8.247], [1.842, 7.559, 0.842], [9.987, 0.405, 7.388], [8.512, 3.036, 7.754], [6.788, 8.262, 3.63]], "Y": [[3.466, 0.427, 0.555], [6.992, 5.243, 9.651], [1.05, 5.347, 7.887], [4.37, 5.934, 2.057], [9.535, 2.413, 0.931], [9.601, 9.731, 4.049], [5.87, 0.238, 5.576], [9.925, 3.681, 4.649]]}}, "structure_relaxed_by_dft": {"cubic_cell_side_angstrom": 10.076, "positions_angstrom": {"O": [[8.252, 3.446, 9.305], [6.284, 4.919, 1.472], [4.057, 3.97, 3.052], [5.62, 2.103, 3.888], [9.56, 6.74, 6.751], [5.157, 1.718, 1.388], [5.021, 4.501, 5.839], [7.144, 7.306, 8.786], [5.717, 9.341, 0.073], [8.68, 0.3, 0.526], [0.585, 4.445, 9.914], [1.092, 0.909, 0.379], [8.837, 1.43, 7.86], [7.204, 3.317, 6.867], [3.48, 2.163, 9.165], [8.037, 8.869, 2.711], [3.092, 1.591, 2.663], [3.467, 6.535, 4.099], [1.243, 5.339, 5.455], [9.974, 4.148, 2.341], [4.597, 7.531, 8.554], [2.091, 2.821, 4.755], [3.013, 9.552, 8.641], [9.104, 5.875, 4.28], [0.517, 8.516, 0.989], [6.431, 9.347, 7.546], [7.896, 1.193, 4.697], [1.227, 1.066, 6.955], [2.482, 7.43, 6.864], [9.289, 9.537, 6.235], [3.856, 9.695, 5.958], [1.818, 10.075, 4.235], [0.324, 1.714, 3.232], [10.045, 9.332, 8.609], [6.297, 6.849, 3.091], [2.006, 7.165, 9.312], [5.334, 3.977, 8.459], [7.159, 8.311, 5.168], [3.709, 4.745, 0.249], [2.846, 4.241, 7.751], [0.722, 7.866, 4.59], [7.751, 3.767, 4.01], [1.419, 6.219, 1.641], [9.717, 3.779, 6.996], [8.78, 5.933, 0.996], [4.939, 1.98, 6.711], [5.698, 9.492, 3.321], [3.192, 8.208, 1.351], [7.702, 1.953, 2.17]], "Sc": [[8.057, 8.098, 6.973], [6.85, 0.193, 1.515], [2.749, 8.274, 4.987], [3.159, 1.05, 7.296], [3.293, 4.73, 4.951], [7.743, 5.429, 2.769]], "Si": [[0.179, 5.248, 1.174], [0.033, 9.776, 0.101], [5.584, 3.458, 6.894], [0.119, 6.54, 5.243], [4.525, 2.461, 2.688], [7.263, 2.286, 3.692], [3.743, 3.794, 9.045], [1.875, 1.539, 3.781], [5.943, 8.446, 8.81], [3.049, 7.968, 8.261], [1.827, 7.569, 0.84], [9.96, 0.362, 7.39], [8.525, 3.01, 7.762], [6.768, 8.296, 3.581]], "Y": [[3.482, 0.456, 0.554], [6.989, 5.201, 9.65], [1.062, 5.348, 7.891], [4.342, 5.933, 2.063], [9.576, 2.419, 0.951], [9.608, 9.74, 4.059], [5.863, 0.252, 5.573], [9.952, 3.688, 4.655]]}}, "run_times": ["a learned potential's quench at 7 K/ps in LAMMPS, 4 melts to a run, 4 runs (398 atoms): 3,616 to 4,483 s each on 4 vCPUs (AMD EPYC).", "a learned potential's quench of 6 small cells in LAMMPS (77 atoms): 231 s on 4 vCPUs (AMD EPYC).", "r²SCAN relaxation, 6 runs (77 to 82 atoms): 24 to 97 s each on 16 vCPUs (AMD EPYC, Intel Xeon).", "r²SCAN single point, 6 runs (77 to 82 atoms): 14 to 30 s each on 16 vCPUs (AMD EPYC, Intel Xeon).", "HSE06 single point, 6 runs (77 to 82 atoms): 11 to 49 s each on 16 vCPUs (AMD EPYC, Intel Xeon)."]}